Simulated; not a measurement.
{"material": "R-3m Pt₂Te₃(0001) on Cmc2₁ Cs₂Se₃(110)", "family": "metals on semiconductors and insulators", "design": {"substrate": "Cs2Se3", "film": "Pt2Te3", "fit": 1}, "method": "One abrupt interface between two stoichiometric slabs in vacuum, at 0 K, with the film strained to the substrate. Indices are on the axes of each space group's standard setting. Each crystal was relaxed beforehand in r²SCAN+rVV10 in VASP. The learned potential PET-MAD ranked its faces and endings, and with D3 chose the arrangement, and but for magnetic metals and some other magnets set the film's thinning and inner displacements and each slab's far face, which DFT holds as they are. r²SCAN+rVV10 in our DFT code (PAW, 480 eV, dipole correction) relaxed up to 6 Å on each side of the interface, and the same atoms of each slab alone, for up to three pairs of endings. The values are those of the pair with the highest work of separation less the cost of its two cuts, which is the potential's less what the bare slabs gain in DFT. Band edges are those of the unstrained bulk crystals in HSE06, plus any spin–orbit shift from r²SCAN in VASP, lined up by the atoms' potentials in each slab's middle, and followed to the interface along any field there.", "check_against_measurements": {"summary": "The barriers were compared with published measurements on 249 pairs, whatever face was measured and with a pair's two barriers related by its measured gap, and were 0.45 eV off for electrons and 0.53 for holes (root mean square), with the largest misses on wide gaps. Their differences between two substrates under one metal beat predicting none, though for electrons only narrowly without the gaps of over 5 eV, but those between two metals on one substrate didn't: they were 0.44 eV off against 0.38, though 70% of those measured at 0.2 eV or more had the right sign. The works were compared with those of 62 pairs, mostly from liquid drops on ceramics or glass and then raised by 28% (the median by which the solid metals' calculated surface energies exceed their liquids' measured surface tensions), and were 0.76 J/m² too high on average, most of all on nitrides, SiC and diamond, and their differences were worse than predicting none (1.04 against 0.54 J/m²). The dipole is unchecked. Where two metals' barriers were calculated to differ by 0.65 eV or more, the measured difference was typically a third of that, so a ranking of metals is the calculation's, and may not hold in real contacts. The 25 electron barriers that were calculated at 0.6 eV or less, with 1.5 eV or more for holes, were 0.5 eV too low on average. About a fifth of the library was added after this comparison: most of its magnets, ordered alloys and semimetals, every crystal of over 24 atoms, and those with Pr, Nd or a noble gas. Eleven electron barriers with those metals, seven of them Cr's, were then 0.77 eV off, or 0.43 without Cr on BN, which was 2.2 eV too low. Three more were stopped unfinished.", "properties": {"electron barrier": {"bar": "missed, with an error in a change of substrate of 0.63 eV, against a bar of 0.40 and 1.31 for predicting no change", "least_change_taken_as_resolved": "0.65 eV"}, "hole barrier": {"bar": "missed, with an error in a change of substrate of 0.80 eV, against a bar of 0.40 and 1.71 for predicting no change", "least_change_taken_as_resolved": "0.8 eV"}}, "failed": {"a barrier's change between two metals on one substrate": "an error of 0.44 eV, against a bar of 0.40 and 0.38 for predicting no change", "work of separation": "an error in a change of 1.04 J/m², against a bar of 0.45 and 0.54 for predicting no change"}}, "known_limit": "Against measurements of liquid metals on crystals with a gap, this method's works of separation did worse than predicting no change. They are those of ideal, clean faces, and can be many times the measured ones, above all on diamond, SiC and nitrides.", "warnings": ["Nothing tests how far the two crystals would react in time, or whether this interface could be grown. Other faces, endings or oxygen contents can give very different values."], "substrate": {"formula": "Cs2Se3", "space_group": "Cmc2_1", "lattice_lengths_A": [7.955, 11.486, 8.168], "face": "(110)", "cells_in_the_ending": 1, "outer_planes_before_relaxing": "CsSe, Se at 1.4 Å, CsSe at 2.2 Å", "on_the_relaxed_bare_face": "each element's outermost atom lies at a depth of 0.0 Å for Se and 0.1 Å for Cs", "hse06_gap_eV": 1.64, "r2scan_rvv10_gap_without_spin_orbit_coupling_eV": 1.02, "spin_orbit_coupling_included": true, "bare_ionisation_energy_eV": 4.19, "bare_electron_affinity_eV": 2.55}, "film": {"formula": "Pt2Te3", "space_group": "R-3m", "lattice_lengths_A": [4.014, 4.014, 51.778], "face": "(0001)", "cells_in_the_ending": 1, "outer_planes_before_relaxing": "Te, Pt at 1.4 Å, Te at 2.7 Å", "on_the_relaxed_bare_face": "each element's outermost atom lies at a depth of 0.0 Å for Te and 1.4 Å for Pt", "note": "The lattice lengths are the unstrained crystal's, and the bare levels the strained film's.", "bare_work_function_eV": 4.71}, "fit": "4 cells of Pt₂Te₃(0001) on 1 of Cs₂Se₃(110), with [10-10] along [1-10], in 57.1 Å² and 80 atoms; the film is strained by +1.8% and +0.5% in the plane and −1.3% along its normal", "values": {"electron_barrier_eV": 1.18, "hole_barrier_eV": 0.46, "work_of_separation_J_per_m2": 0.29, "shortest_distance_across_A": 3.17, "interface_dipole_eV": 0.98}, "standard_errors": {}, "definitions": {"electron_barrier_eV": "The substrate's conduction edge less the Fermi level.", "hole_barrier_eV": "The Fermi level less the substrate's valence edge.", "work_of_separation_J_per_m2": "The energy to part the interface into two relaxed slabs, with the film still strained.", "shortest_distance_across_A": "The shortest distance between an atom of the substrate and one of the film.", "interface_dipole_eV": "How far joining raises the film's levels against the substrate's, from where a common vacuum level puts them."}, "search": ["the learned potential PET-MAD, with D3's dispersion, relaxed 32 placings, and has a work of separation of 0.29 J/m² for this one", "Cs₂Se₃ ends, before relaxing and in one cell of its face, in CsSe, Se at 1.4 Å, CsSe at 2.2 Å", "Pt₂Te₃ ends, before relaxing and in one cell of its face, in Te, Pt at 1.4 Å, Te at 2.7 Å"], "other_endings": [], "bonding": "shortest distance across 3.17 Å (Te–Se, the film's atom first); contacts within 1.17 times their covalent radii and 0.7 Å of both atoms' shortest: Te–Cs 5.3 per nm² at 3.77–3.88 Å", "structure": {"cell_A": [[6.986, 0.0, 0.0], [0.0, 8.168, 0.0], [0.0, 0.0, 56.0]], "symbols": "Cs Se Se Cs Se Se Cs Se Se Cs Cs Se Se Cs Se Se Cs Se Se Cs Cs Se Se Cs Se Se Cs Se Se Cs Cs Se Se Cs Se Se Cs Se Se Cs Te Pt Te Te Pt Pt Te Te Pt Te Te Pt Te Te Pt Pt Te Te Pt Te Te Pt Te Te Pt Pt Te Te Pt Te Te Pt Te Te Pt Pt Te Te Pt Te", "substrate_atoms": 40, "positions_from_the_learned_potential_A": [[4.71, 0.17, 6.93], [1.18, 1.19, 6.86], [6.87, 2.56, 8.29], [1.02, 6.28, 8.95], [4.54, 5.4, 9.17], [6.27, 1.2, 10.15], [2.84, 2.29, 10.19], [3.9, 6.76, 11.03], [2.39, 5.37, 12.26], [5.9, 4.11, 12.41], [0.32, 0.03, 13.38], [3.83, 1.29, 13.53], [2.33, 2.66, 14.78], [3.43, 6.39, 15.54], [6.98, 5.37, 15.71], [1.7, 1.29, 16.62], [5.24, 2.3, 16.79], [6.34, 6.75, 17.56], [4.84, 5.37, 18.8], [1.37, 4.11, 18.95], [2.78, 0.03, 19.92], [6.29, 1.29, 20.07], [4.79, 2.66, 21.32], [5.89, 6.39, 22.08], [2.45, 5.37, 22.25], [4.15, 1.29, 23.16], [0.72, 2.3, 23.33], [1.81, 6.75, 24.1], [0.31, 5.37, 25.34], [3.82, 4.11, 25.49], [5.23, 0.03, 26.46], [1.76, 1.29, 26.61], [0.26, 2.68, 27.85], [1.27, 6.4, 28.67], [4.77, 5.3, 28.67], [6.49, 1.28, 29.62], [3.02, 2.15, 30.18], [4.31, 6.76, 30.48], [2.92, 5.47, 31.96], [6.45, 4.23, 31.6], [5.44, 6.2, 49.14], [6.6, 0.07, 47.77], [0.77, 6.2, 46.41], [5.4, 6.21, 43.74], [6.56, 0.08, 42.56], [4.22, 0.08, 41.11], [5.38, 6.21, 39.93], [6.51, 0.05, 37.27], [0.68, 6.2, 35.92], [5.34, 6.19, 34.56], [5.44, 2.11, 49.14], [6.6, 4.15, 47.77], [0.77, 2.11, 46.41], [5.4, 2.12, 43.74], [6.56, 4.16, 42.56], [4.22, 4.16, 41.11], [5.38, 2.12, 39.93], [6.52, 4.16, 37.27], [0.68, 2.1, 35.92], [5.32, 2.1, 34.55], [1.95, 0.07, 49.14], [3.1, 2.11, 47.77], [4.26, 0.07, 46.41], [1.91, 0.08, 43.74], [3.06, 2.12, 42.56], [0.73, 2.12, 41.11], [1.88, 0.08, 39.93], [3.01, 2.1, 37.27], [4.17, 0.06, 35.9], [1.82, 0.07, 34.53], [1.95, 4.15, 49.14], [3.1, 6.2, 47.77], [4.26, 4.15, 46.41], [1.91, 4.16, 43.74], [3.06, 6.21, 42.56], [0.73, 6.21, 41.11], [1.88, 4.16, 39.93], [3.03, 6.2, 37.28], [4.19, 4.15, 35.92], [1.86, 4.15, 34.57]], "relaxed_positions_A": [[4.71, 0.17, 6.93], [1.18, 1.19, 6.86], [6.87, 2.56, 8.29], [1.02, 6.28, 8.95], [4.54, 5.4, 9.17], [6.27, 1.2, 10.15], [2.84, 2.29, 10.19], [3.9, 6.76, 11.03], [2.39, 5.37, 12.26], [5.9, 4.11, 12.41], [0.32, 0.03, 13.38], [3.83, 1.29, 13.53], [2.33, 2.66, 14.78], [3.43, 6.39, 15.54], [6.98, 5.37, 15.71], [1.7, 1.29, 16.62], [5.24, 2.3, 16.79], [6.34, 6.75, 17.56], [4.84, 5.37, 18.8], [1.37, 4.11, 18.95], [2.78, 0.03, 19.92], [6.29, 1.29, 20.07], [4.79, 2.66, 21.32], [5.89, 6.39, 22.08], [2.45, 5.37, 22.25], [4.15, 1.29, 23.16], [0.72, 2.3, 23.33], [1.81, 6.75, 24.1], [0.31, 5.37, 25.34], [3.82, 4.11, 25.49], [5.23, 0.03, 26.46], [1.76, 1.29, 26.61], [0.25, 2.67, 27.84], [1.28, 6.42, 28.65], [4.77, 5.31, 28.66], [6.5, 1.27, 29.62], [3.03, 2.16, 30.13], [4.34, 6.8, 30.44], [2.98, 5.52, 31.96], [6.48, 4.25, 31.55], [5.36, 6.17, 49.14], [6.51, 0.05, 47.77], [0.68, 6.18, 46.41], [5.32, 6.18, 43.74], [6.47, 0.06, 42.56], [4.14, 0.06, 41.11], [5.29, 6.18, 39.93], [6.5, 0.04, 37.27], [0.68, 6.18, 35.92], [5.34, 6.19, 34.57], [5.36, 2.09, 49.14], [6.51, 4.13, 47.77], [0.68, 2.09, 46.41], [5.32, 2.1, 43.74], [6.47, 4.14, 42.56], [4.14, 4.14, 41.11], [5.29, 2.1, 39.93], [6.51, 4.15, 37.27], [0.68, 2.09, 35.94], [5.33, 2.09, 34.56], [1.87, 0.05, 49.14], [3.02, 2.09, 47.77], [4.18, 0.05, 46.41], [1.82, 0.06, 43.74], [2.98, 2.1, 42.56], [0.65, 2.1, 41.11], [1.8, 0.06, 39.93], [3.01, 2.09, 37.27], [4.16, 0.05, 35.91], [1.83, 0.06, 34.54], [1.87, 4.13, 49.14], [3.02, 6.17, 47.77], [4.18, 4.13, 46.41], [1.82, 4.14, 43.74], [2.98, 6.19, 42.56], [0.65, 6.18, 41.11], [1.8, 4.14, 39.93], [3.03, 6.19, 37.27], [4.18, 4.14, 35.92], [1.86, 4.13, 34.58]], "largest_force_eV_per_A": 0.024}, "run_times": ["structure search with the learned potential PET-MAD and D3 (80 atoms): 108 s on 16 vCPUs (AMD EPYC).", "r²SCAN+rVV10 potentials and edges of a bulk crystal in our DFT code (10 atoms): 11 s on 16 vCPUs (Intel Xeon).", "HSE06 band edges of a bulk crystal in our DFT code (10 atoms): 37 s on 16 vCPUs (Intel Xeon).", "r²SCAN+rVV10 relaxation of a slab in our DFT code, 3 runs (40 to 80 atoms): 40 to 288 s each on 16 vCPUs (Intel Xeon).", "r²SCAN+rVV10 single point of a slab in our DFT code, 3 runs (40 to 80 atoms): 86 to 540 s each on 16 vCPUs (Intel Xeon)."]}